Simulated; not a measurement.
{"formula": "Sr2AuF6", "space_group": "Cmce", "property": "effective masses", "method": {"name": "r²SCAN without spin–orbit coupling or phonons, as the bare bands' conductivity masses, averaged over each edge's carriers at 300 K", "program": "The DFT code and BoltzTraP2 26.3.1", "known_error": "We have no test on magnets or on bands as narrow as its electrons' and holes', whose masses depend strongly on the functional, and whose real carriers often hop as small polarons."}, "notes": ["A carrier's mass is the harmonic mean over directions.", "The distance to the next band is the least at one k-point, among the states within 0.1 eV of the edge.", "Spin–orbit coupling on its heavy atoms can change the masses markedly.", "The moments are held in their order, which a real crystal may have lost at 300 K. Another order, even of nearly the same energy, can halve or double a heavy mass.", "Values are capped at 50 mₑ. A heavier mass is only rough, and the interpolation's noise can make it far too light.", "Coordinates of k are in the reciprocal axes of the conventional cell.", "The remaining notes are on the crystal's structure and ground state.", "With spin–orbit coupling a gap in r²SCAN is usually too narrow, so it needn't be nearer the real one than the gap without.", "r²SCAN can choose the wrong magnetic order, or give one to a crystal that really has none."], "caution": "Some of these results are doubtful; see the notes after them.", "structure": {"cell": {"a": 17.126, "b": 5.802, "c": 5.798}, "sites": [["Sr", "8d", 0.3337, 0, 0], ["Au", "4a", 0, 0, 0], ["F", "8e", 0.25, 0.2428, 0.25], ["F", "16g", 0.0887, 0.1785, 0.821]], "relaxed_in": "r²SCAN", "starting_structure": "a guess, made by putting other elements into another crystal's structure, and relaxing or resizing it with learned potentials"}, "values": {"electron_mass_mₑ": "over 50", "electron_masses_by_direction_mₑ": {"along c": 49, "along b": "over 50", "along a": "over 50"}, "electron_density_of_states_mass_mₑ": 23, "effective_density_of_conduction_states_at_300_K_per_cm3": 2.8e+21, "conduction_bottom_at": "zone-boundary point k = (0.5, 0.5, 0.5)", "distance_to_the_next_conduction_band_of_its_spin_eV": 1.66, "hole_mass_mₑ": "over 50", "hole_masses_by_direction_mₑ": {"along c": 46, "along b": 50, "along a": "over 50"}, "hole_density_of_states_mass_mₑ": 20, "effective_density_of_valence_states_at_300_K_per_cm3": 2.3e+21, "valence_top_at": "zone-boundary point k = (1, 0, 0)", "distance_to_the_next_valence_band_of_its_spin_eV": 1.22}, "ground_state": {"method": "r²SCAN", "program": "dft", "energy_above_hull_meV_per_atom": 40, "magnetic_order": "antiferromagnetic", "kind_of_order_is_decided_in_this_method": false}, "notes_on_the_results": {"notes": ["Electrons, whose edge lies at the zone-boundary point k = (0.5, 0.5, 0.5): 48.7 mₑ along c, 54 along b and 20000 along a, with a harmonic mean of 77. Their density-of-states mass, with all bands and valleys, is 23.2 mₑ. At the edge's own wavevector, the next band of its spin lies 3.16 eV higher. Among the states within 0.1 eV of the edge, that vertical distance falls to about 1.66 eV.", "Holes, whose edge lies at the zone-boundary point k = (1, 0, 0): 45.9 mₑ along c, 49.9 along b and 15000 along a, with a harmonic mean of 72. Their density-of-states mass, with all bands and valleys, is 20.4 mₑ. At the edge's own wavevector, the next band of its spin lies 1.26 eV lower. Among the states within 0.1 eV of the edge, that vertical distance falls to about 1.22 eV.", "The gap of these bands, 1.51 eV, is well under HSE06's, 3.07, so their edges may be other states than the real ones, or have other shapes.", "The remaining notes are on the crystal's structure and ground state.", "The magnetic order is undecided, since the lowest states are too close to rank with confidence.", "Without a U, the gap in r²SCAN of a compound with moments on an open d shell can be several times too narrow."]}, "run_times": {"this_property": ["r²SCAN single point with band energies, 5 runs (18 atoms, 160 k-points, spin-polarised): from 15 s (bands at 1 k-point) to 70 s (bands at 320 k-points) on 16 vCPUs (AMD EPYC), summing to 3.4 min.", "BoltzTraP2, band interpolation and Boltzmann transport (18 atoms, 4 bands, 64 irreducible k-points): 5 s on 4 vCPUs (AMD EPYC).", "Together these used 55 vCPU-minutes."]}}